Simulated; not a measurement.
{"formula": "TaRu6In5", "space_group": "Cmmm", "property": "plasma frequency and Fermi velocity", "method": {"name": "r²SCAN", "program": "The DFT code and BoltzTraP2 26.3.1", "known_error": "In our tests on 28 metals, its plasma frequencies missed the measured ones by 13% in the median and were mostly too high, most of all in the magnets Fe and FeSn, at 1.7 and 2.6 times the measured."}, "notes": ["BoltzTraP2 interpolated the bands from 1222 irreducible k-points. The sums over the Fermi surface are at 300 K, without spin–orbit coupling. The plasma frequency is Drude's, unscreened. All electrons are taken to have one mean free path λ, which isn't calculated. Correlations that make electrons heavier are left out."], "structure": {"cell": {"a": 4.504, "b": 13.506, "c": 6.401}, "sites": [["Ta", "2a", 0, 0, 0], ["Ru", "4l", 0, 0.5, 0.2439], ["Ru", "8n", 0, 0.1635, 0.2456], ["In", "2d", 0, 0, 0.5], ["In", "4i", 0, 0.3335, 0], ["In", "4j", 0, 0.3332, 0.5]], "relaxed_in": "r²SCAN", "starting_structure": "a guess, made by putting other elements into a known structure and scaling its cell"}, "values": {"plasma_frequency_eV": 4.22, "rms_fermi_velocity_1e5_m_per_s": 4.4, "resistivity_times_mean_free_path_1e-16_ohm_m2": 13.2, "lowest_plasma_frequency_eV": 3.77, "highest_plasma_frequency_eV": 4.79, "resistivity_times_mean_free_path_along_best_axis_1e-16_ohm_m2": 10.9, "resistivity_times_mean_free_path_along_worst_axis_1e-16_ohm_m2": 15.1}, "ground_state": {"method": "r²SCAN", "program": "dft", "energy_above_hull_meV_per_atom": 105, "magnetic_order": "none"}, "notes_on_the_results": {"notes": ["The plasma frequency is 4.79 eV along a, 4.03 along c and 3.77 along b, with a root mean square of 4.22. On their own k-mesh, these sums have 0.57 states per eV and atom at the Fermi level.", "The resistivity times λ is 10.9 × 10⁻¹⁶ Ω m² along a, 14.5 along c and 15.1 along b, with a harmonic mean of 13.2."]}, "run_times": {"this_property": ["r²SCAN single point with band energies, 7 runs (12 atoms, 216 k-points): from 8 s (bands at 80 k-points) to 39 s (bands at 1,222 k-points) on 16 vCPUs (AMD EPYC), summing to 2.6 min.", "BoltzTraP2, band interpolation and Boltzmann transport, 4 runs (12 atoms, 9 bands): from 6 s (80 irreducible k-points) to 12 s (1,222 irreducible k-points) on 4 vCPUs (AMD EPYC), summing to 32 s.", "Together these used 43 vCPU-minutes."]}}